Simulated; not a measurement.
{"formula": "Nb3Ni", "space_group": "Cmmm", "property": "plasma frequency and Fermi velocity", "method": {"name": "r²SCAN", "program": "The DFT code and BoltzTraP2 26.3.1", "known_error": "In our tests on 28 metals, its plasma frequencies missed the measured ones by 13% in the median and were mostly too high, most of all in the magnets Fe and FeSn, at 1.7 and 2.6 times the measured."}, "notes": ["BoltzTraP2 interpolated the bands from 1372 irreducible k-points. The sums over the Fermi surface are at 300 K, without spin–orbit coupling. The plasma frequency is Drude's, unscreened. All electrons are taken to have one mean free path λ, which isn't calculated. Correlations that make electrons heavier are left out."], "structure": {"cell": {"a": 3.468, "b": 4.274, "c": 8.668}, "sites": [["Nb", "2a", 0, 0, 0], ["Nb", "4l", 0, 0.5, 0.278], ["Ni", "2d", 0, 0, 0.5]], "relaxed_in": "r²SCAN", "starting_structure": "a guess, made by putting other elements into another crystal's structure, and relaxing or resizing it with learned potentials"}, "values": {"plasma_frequency_eV": 6.1, "rms_fermi_velocity_1e5_m_per_s": 5.36, "resistivity_times_mean_free_path_1e-16_ohm_m2": 7.59, "lowest_plasma_frequency_eV": 5.03, "highest_plasma_frequency_eV": 7.18, "resistivity_times_mean_free_path_along_best_axis_1e-16_ohm_m2": 5.33, "resistivity_times_mean_free_path_along_worst_axis_1e-16_ohm_m2": 11.1}, "ground_state": {"method": "r²SCAN", "program": "dft", "energy_above_hull_meV_per_atom": 66, "magnetic_order": "none"}, "notes_on_the_results": {"notes": ["The plasma frequency is 7.18 eV along a, 5.90 along b and 5.03 along c, with a root mean square of 6.10. On their own k-mesh, these sums have 0.80 states per eV and atom at the Fermi level.", "The resistivity times λ is 5.33 × 10⁻¹⁶ Ω m² along a, 8.50 along b and 11.1 along c, with a harmonic mean of 7.59.", "The remaining notes are on the crystal's structure and ground state.", "Another structure of this formula, one built by analogy with a form of Nb₃Pt, in space group Pm-3n, lies 6 meV per atom below the crystal."]}, "run_times": {"this_property": ["r²SCAN single point with band energies, 4 runs (4 atoms, 726 k-points): from 11 s (bands at 226 k-points) to 36 s (bands at 320 k-points) on 4 vCPUs, summing to 76 s.", "r²SCAN single point with band energies (4 atoms, 726 k-points, bands at 1,372 k-points): 9 s on 16 vCPUs (AMD EPYC).", "BoltzTraP2, band interpolation and Boltzmann transport, 3 runs (4 atoms, 6 bands): from 9 s (553 irreducible k-points) to 25 s (1,372 irreducible k-points) on 4 vCPUs (AMD EPYC), summing to 45 s.", "Together these used 10 vCPU-minutes."]}}